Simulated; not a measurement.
{"property": "migration barrier, by several methods", "host": "SiGe", "host_structure": "ordered zinc-blende", "defect": "interstitial Be", "charge": 2, "unpaired_electrons": 0, "definition": "The highest point of the lowest path that was found on which the guest can travel without end in at least one direction, counted from the defect's lowest form (a form is a relaxed local minimum), at a fixed charge and spin. As for diffusion in equilibrium, the path needn't pass through that form, though a guest that starts there has to get out of it first. The guest may take a host atom's site while that atom stays beside it (within 3.3 Å for the lowest form, unless the path has a lower one, and about 4.7 Å on the way, or 0.3 Å more in the larger cell). It leaves out the energy to form the defect, and any trapping at others. That path is r²SCAN's, for travel in all three dimensions. Only this charge was tried. It needn't be the stable one at a given Fermi level.", "in_every_method": "The structures are r²SCAN's, in fixed supercells on the host's r²SCAN lattice, and the other methods' values are at those. A method shares the doubts of those that it builds on. There is no zero-point, thermal or spin–orbit term, and the two functionals have no added dispersion term. The values are for supercells with no spin polarisation, and a state with opposite moments on two parts of the defect can be lower. A charged cell has a uniform background, and no correction, which would nearly cancel in a barrier.", "check_against_measurements": "The measured barriers were of guests and vacancies, mostly in silicon, all under 2.1 eV, and none of a halogen. RPA+ and CCSD(T) came no nearer than r²SCAN. The search can miss a lower form or path, which no later method would mend, and a measured barrier can include trapping or be along a harder direction.", "methods": [{"method": "r²SCAN", "program": "dft", "how": "Plane-wave PAW DFT, on the host's r²SCAN lattice, with the supercell fixed and all atoms free. Forms were relaxed from many starts and joined by climbing-image elastic bands, in r²SCAN at 420 eV, in 64 sites with 2×2×2 k-points. The search then went on from its low forms and hops in 216 sites with one mean-value k-point. In all it took 69 relaxations and 33 bands in r²SCAN. r²SCAN's barrier is from single points on the deciding structures, at 520 eV with 2×2×2 k-points. Those runs were made earlier, and aren't among the times below.", "known_error": "It missed 20 measured barriers in covalent semiconductors by 0.11 eV on average (at worst 0.75 too low).", "barrier_eV": 0.08}, {"method": "HSE06", "program": "dft", "how": "r²SCAN's value, plus the change from r²SCAN to HSE06 in self-consistent single points, in 64 sites at 520 eV with 2×2×2 k-points.", "known_error": "It missed 20 measured barriers in covalent semiconductors by 0.14 eV on average (at worst 0.76 too low).", "barrier_eV": 0.06}, {"method": "RPA+ on r²SCAN's orbitals", "program": "dft", "how": "r²SCAN's value, plus the change from r²SCAN to exact exchange with random-phase correlation and a local short-range correction, evaluated once on r²SCAN's orbitals. That is for the whole cell of 64 sites at 500 eV, without the cores' correlation, at the one k-point (½, ½, 0).", "known_error": "It missed 19 measured barriers in covalent semiconductors by 0.11 eV on average (at worst 0.78 too low). Another k-point moved its change by up to 0.24 eV in a test with a small gap, and by 0.03 or less in four others.", "barrier_eV": 0.06, "each_run_with_its_scf": ["15.3 minutes on 32 vCPUs, with 18 GiB", "17.7 minutes on 32 vCPUs, with 18 GiB"]}, {"method": "RPA+ on HSE06's orbitals", "program": "dft", "how": "HSE06's value, plus the change from HSE06 to exact exchange with random-phase correlation and a local short-range correction, evaluated once on HSE06's orbitals. That is for the whole cell of 64 sites at 500 eV, without the cores' correlation, at the one k-point (½, ½, 0).", "known_error": "It missed 20 measured barriers in covalent semiconductors by 0.11 eV on average (at worst 0.77 too low). Other k-points moved its change by up to 0.05 eV in five hops in Si and Ge.", "barrier_eV": 0.04, "each_run_with_its_scf": ["19.1 minutes on 32 vCPUs, with 23 GiB", "20.3 minutes on 32 vCPUs, with 23 GiB"]}, {"method": "CCSD(T) embedded in RPA+", "program": "dft", "how": "The value in RPA+ on HSE06's orbitals, plus the change when coupled cluster with singles, doubles and perturbative triples replaces it for 54 electrons on and around 1 Be, 3 Si and 3 Ge, in the same cell and at the same k-point. It keeps about 8 to 11 virtual natural orbitals for each occupied one, with an MP2 correction for more. The rest of the crystal stays in RPA+.", "known_error": "It missed 20 measured barriers in covalent semiconductors by 0.11 eV on average (at worst 0.73 too low). A larger region or more virtual orbitals moved it by up to 0.03 eV in five simple closed-shell hops.", "doubts": ["Some of these results are doubtful; see the notes after them."], "barrier_eV": 0.03, "each_run_with_its_scf_and_rpa": ["106.2 minutes on 32 vCPUs, with 38 GiB", "47.0 minutes on 32 vCPUs, with 40 GiB"], "notes_on_the_results": {"doubts": ["In this method r²SCAN's two structures are level within 0.03 eV, so they probably aren't its own minimum and saddle, and its own barrier may be higher.", "The region's orbitals weren't clearly set apart from the rest in both structures, so the two regions may not be alike.", "The program warned of embedding_orbital_count_uncertain, as given below."]}}], "warnings_in_those_runs": {"correlation_precision": "With these settings, the correlated method runs partly below double precision.", "embedding_orbital_count_uncertain": "The ccsd_t region doesn't have a well-defined number of occupied orbitals, so its energy can jump between runs."}, "structures": {"about": "r²SCAN's places in the smaller cell, in Å, of the atoms near the change, at the minimum and then at the saddle, where like atoms are paired by nearness. The saddle needn't lie beside the minimum, so the arrows needn't show a single hop, and an atom's periodic image may be nearer to the guest than the place that is shown. A star marks CCSD(T)'s region.", "unit_cell_ang": [[5.545, 0.0, 0.0], [0.0, 5.545, 0.0], [0.0, 0.0, 5.545]], "supercell_ang": [[0.0, 0.0, 11.09], [11.09, 0.0, 0.0], [0.0, 11.09, 0.0]], "atoms": ["Be* 0.00 0.00 0.00 → 0.54 0.54 -0.54", "Si* -2.11 0.73 -0.73 → -2.07 0.72 -0.73", "Si* 0.74 -2.12 -0.73 → 0.73 -2.08 -0.73", "Si* 0.74 0.73 2.12 → 0.73 0.72 2.07", "Ge* -0.66 2.18 0.67 → -0.69 2.17 0.69", "Ge* -0.67 -0.67 -2.18 → -0.69 -0.69 -2.17", "Ge* 2.19 -0.67 0.67 → 2.17 -0.69 0.69", "Ge 2.12 2.12 -2.12 → 2.11 2.10 -2.10", "Si 0.75 3.52 -0.75 → 0.73 3.52 -0.72", "Si 0.75 0.74 -3.52 → 0.73 0.72 -3.53", "Si 3.52 0.75 -0.75 → 3.53 0.72 -0.72"]}, "run_times": ["r²SCAN single point, in the DFT code, 2 runs (65 atoms): 17 to 23 s each on 16 vCPUs (AMD EPYC).", "HSE06 single point, in the DFT code, 2 runs (65 atoms): 106 to 128 s each on 16 vCPUs (AMD EPYC).", "RPA+ single point on r²SCAN's orbitals, in the DFT code, 2 runs (65 atoms): 918 to 1,063 s each on 32 vCPUs (AMD EPYC).", "RPA+ single point on HSE06's orbitals, in the DFT code, 2 runs (65 atoms): 1,147 to 1,217 s each on 32 vCPUs (AMD EPYC).", "CCSD(T) within RPA+ single point on HSE06's orbitals, in the DFT code, 2 runs (65 atoms): 2,825 to 6,376 s each on 32 vCPUs (AMD EPYC, Intel Xeon)."]}